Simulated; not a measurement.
{"material": "P6₃/mcm Ti₅Si₃(10-10) on P4₂/mnm GeO₂(100)", "family": "metals on semiconductors and insulators", "design": {"substrate": "GeO2", "film": "Ti5Si3", "fit": 1}, "method": "One abrupt interface between two stoichiometric slabs in vacuum, at 0 K, with the film strained to the substrate. Each crystal was relaxed beforehand in r²SCAN+rVV10 in VASP. The learned potential PET-MAD ranked its faces and endings, and with D3 chose the arrangement, and but for a ferromagnet set the film's thinning and inner displacements and each slab's far face, which DFT holds as they are. r²SCAN+rVV10 in our DFT code (PAW, 480 eV, dipole correction) relaxed up to 6 Å on each side of the interface, and the same atoms of each slab alone, for up to three pairs of endings. The values are those of the pair with the highest work of separation less what its two cuts cost in the potential. Band edges are those of the unstrained bulk crystals in HSE06, plus any spin–orbit shift from r²SCAN in VASP, lined up by the atoms' potentials in each slab's middle, and followed to the interface along any field there.", "check_against_measurements": {"summary": "The barriers were compared with published measurements on 249 pairs, whatever face was measured and with a pair's two barriers related by its measured gap, and were 0.45 eV off for electrons and 0.53 for holes (root mean square), with the largest misses on wide gaps. Their differences between two substrates under one metal beat predicting none, though for electrons only narrowly without the gaps of over 5 eV, but those between two metals on one substrate didn't: they were 0.44 eV off against 0.38, though 70% of those measured at 0.2 eV or more had the right sign. The works were compared with those of 62 pairs, mostly from liquid drops on ceramics or glass and then raised by 28% (the median by which the solid metals' calculated surface energies exceed their liquids' measured surface tensions), and were 0.76 J/m² too high on average, most of all on nitrides, SiC and diamond, and their differences were worse than predicting none (1.04 against 0.54 J/m²). The dipole is unchecked. Where two metals' barriers were calculated to differ by 0.65 eV or more, the measured difference was typically a third of that, so a ranking of metals is the calculation's, and may not hold in real contacts. The 25 electron barriers that were calculated at 0.6 eV or less, with 1.5 eV or more for holes, were 0.5 eV too low on average. About a fifth of the library was added after this comparison: most of its magnets, ordered alloys and semimetals, every crystal of over 24 atoms, and those with Pr, Nd or a noble gas. Eleven electron barriers with those metals, seven of them Cr's, were then 0.77 eV off, or 0.43 without Cr on BN, which was 2.2 eV too low. Three more were stopped unfinished.", "properties": {"electron barrier": {"bar": "missed, with an error in a change of substrate of 0.63 eV, against a bar of 0.40 and 1.31 for predicting no change", "least_change_taken_as_resolved": "0.65 eV"}, "hole barrier": {"bar": "missed, with an error in a change of substrate of 0.80 eV, against a bar of 0.40 and 1.71 for predicting no change", "least_change_taken_as_resolved": "0.8 eV"}}, "failed": {"a barrier's change between two metals on one substrate": "an error of 0.44 eV, against a bar of 0.40 and 0.38 for predicting no change", "work of separation": "an error in a change of 1.04 J/m², against a bar of 0.45 and 0.54 for predicting no change"}}, "warnings": ["Nothing tests whether the two crystals would react, or whether this interface could be grown. Other faces, endings or oxygen contents can give very different values."], "caution": "Some of these results are doubtful; see the notes after them.", "substrate": {"formula": "GeO2", "space_group": "P4_2/mnm", "lattice_lengths_A": [4.4, 4.4, 2.875], "face": "(100)", "cells_in_the_ending": 1, "outer_planes_before_relaxing": "O, Ge at 0.9 Å, O at 1.7 Å, O at 2.2 Å", "hse06_gap_eV": 3.75, "spin_orbit_coupling_included": true, "bare_ionisation_energy_eV": 9.57, "bare_electron_affinity_eV": 5.82}, "film": {"formula": "Ti5Si3", "space_group": "P6_3/mcm", "lattice_lengths_A": [7.44, 7.44, 5.104], "face": "(10-10)", "cells_in_the_ending": 1, "outer_planes_before_relaxing": "Ti₂, Ti₂ at 0.5 Å, Si₂ at 0.9 Å, Si₂ at 2.3 Å", "bare_work_function_eV": 3.64}, "fit": "1 cell of Ti₅Si₃(10-10) on 3 of GeO₂(100), with [0001] along [01-1], in 37.9 Å² and 104 atoms; the film is strained by +4.8% and −4.6% in the plane and +0.5% along its normal", "values": {"electron_barrier_eV": -0.13, "hole_barrier_eV": 3.88, "work_of_separation_J_per_m2": 4.77, "shortest_distance_across_A": 1.84, "interface_dipole_eV": -2.05}, "standard_errors": {"electron_barrier_eV": 0.2, "hole_barrier_eV": 0.2}, "definitions": {"electron_barrier_eV": "The substrate's conduction edge less the Fermi level.", "hole_barrier_eV": "The Fermi level less the substrate's valence edge.", "work_of_separation_J_per_m2": "The energy to part the interface into two relaxed slabs, with the film still strained.", "shortest_distance_across_A": "The shortest distance between an atom of the substrate and one of the film.", "interface_dipole_eV": "How far joining raises the film's levels against the substrate's, from where a common vacuum level puts them.", "standard_errors": "Rough allowances for tied endings, a field in a slab or charge in r²SCAN's bands. They aren't statistical, and leave out the method's own error."}, "search": ["the learned potential PET-MAD, with D3's dispersion, relaxed 30 placings of 3 pairs of endings, and has a work of separation of 4.60 J/m² for this one", "GeO₂ ends, before relaxing and in one cell of its face, in O, Ge at 0.9 Å, O at 1.7 Å, O at 2.2 Å", "Ti₅Si₃ ends, before relaxing and in one cell of its face, in Ti₂, Ti₂ at 0.5 Å, Si₂ at 0.9 Å, Si₂ at 2.3 Å"], "other_endings": ["in the same DFT with Ti₅Si₃ ending in Si₂, Ti₂ at 0.4 Å, Ti₂ at 0.9 Å, Ti₂Si₂ at 2.5 Å, which ranks 1.31 J/m² behind: electron barrier −0.08 eV, hole barrier 3.83 eV, dipole −1.07 eV and work of separation 3.46 J/m²"], "bonding": "shortest distance across 1.84 Å (Ti–O, the film's atom first); contacts within 1.17 times their covalent radii and 0.7 Å of both atoms' shortest: Ti–O 21.1 per nm² at 1.84–1.96 Å", "structure": {"cell_A": [[2.875, 4.4, 0.0], [-5.751, 4.4, 0.0], [0.0, 0.0, 44.8]], "symbols": "O Ge O O Ge O O Ge O O Ge O O Ge O O Ge O O Ge O O Ge O O Ge O O Ge O O Ge O O Ge O O Ge O O Ge O O Ge O O Ge O O Ge O O Ge O O Ge O O Ge O O Ge O O Ge O O Ge O O Ge O Ti Ti Si Si Ti Ti Ti Ti Si Si Si Si Ti Ti Ti Ti Ti Ti Si Si Ti Ti Ti Ti Si Si Si Si Ti Ti Ti Ti", "substrate_atoms": 72, "positions_from_the_learned_potential_A": [[-2.88, 6.0, 7.26], [-1.44, 6.52, 8.24], [-2.88, 7.6, 9.01], [-1.44, 5.32, 9.62], [-2.88, 4.4, 10.43], [-4.31, 3.54, 11.28], [-2.88, 5.74, 11.79], [-1.44, 6.6, 12.64], [-2.88, 7.46, 13.49], [-1.44, 5.26, 13.98], [-2.88, 4.4, 14.84], [-4.31, 3.54, 15.69], [-2.88, 5.74, 16.18], [-1.44, 6.6, 17.04], [-2.88, 7.46, 17.89], [-1.44, 5.26, 18.38], [-2.88, 4.4, 19.24], [-4.31, 3.57, 20.13], [-2.89, 5.77, 20.58], [-1.43, 6.61, 21.4], [-2.89, 7.42, 22.35], [-1.44, 5.28, 22.72], [-2.85, 4.44, 23.62], [-1.44, 6.26, 25.47], [-0.0, 1.6, 7.26], [-4.31, 6.52, 8.24], [0.0, 3.2, 9.01], [-4.31, 5.32, 9.62], [0.0, 0.0, 10.43], [1.44, 3.54, 11.28], [-0.0, 1.34, 11.79], [1.44, 2.2, 12.64], [-0.0, 3.06, 13.49], [-4.31, 5.26, 13.98], [0.0, 0.0, 14.84], [1.44, 3.54, 15.69], [0.0, 1.34, 16.18], [1.44, 2.2, 17.04], [-0.0, 3.06, 17.89], [-4.31, 5.26, 18.38], [0.0, 0.0, 19.24], [1.44, 3.56, 20.13], [-0.01, 1.34, 20.61], [1.43, 2.21, 21.42], [0.0, 3.02, 22.36], [-4.32, 5.21, 22.77], [-5.73, 4.39, 23.64], [1.39, 2.27, 25.06], [-0.0, 6.0, 7.26], [-1.44, 2.12, 8.24], [-2.88, 3.2, 9.01], [1.44, 5.32, 9.62], [0.0, 4.4, 10.43], [-1.44, 3.54, 11.28], [-0.0, 5.74, 11.79], [-1.44, 2.2, 12.64], [-2.88, 3.06, 13.49], [1.44, 5.26, 13.98], [0.0, 4.4, 14.84], [-1.44, 3.54, 15.69], [-0.0, 5.74, 16.18], [-1.44, 2.2, 17.04], [-2.88, 3.06, 17.89], [1.44, 5.26, 18.38], [0.0, 4.4, 19.24], [-1.43, 3.57, 20.14], [0.02, 5.75, 20.59], [-1.44, 2.21, 21.43], [-2.87, 3.02, 22.35], [1.44, 5.25, 22.88], [-0.04, 4.43, 23.65], [-1.51, 2.49, 25.47], [-3.63, 4.45, 37.39], [0.64, 4.44, 37.39], [-1.65, 2.79, 37.54], [-1.34, 6.11, 37.54], [-0.07, 1.71, 35.9], [-2.92, 7.17, 35.9], [-1.49, 4.44, 35.41], [-0.06, 6.64, 35.34], [1.0, 4.21, 34.95], [-3.99, 4.68, 34.95], [-1.1, 2.47, 33.58], [-1.89, 6.41, 33.58], [1.38, 2.24, 33.19], [2.82, 4.44, 33.15], [-0.07, 4.94, 32.67], [-2.92, 3.94, 32.67], [-0.87, 2.19, 31.05], [-2.1, 6.69, 31.05], [-4.46, 5.13, 31.05], [1.48, 3.76, 31.04], [-2.88, 3.92, 29.54], [-0.08, 4.97, 29.51], [1.41, 2.23, 28.89], [-0.06, 0.05, 28.9], [-1.87, 6.43, 28.56], [-1.07, 2.52, 28.56], [-3.82, 4.62, 27.25], [0.85, 4.18, 27.25], [-1.49, 4.37, 26.15], [-0.04, 6.58, 26.74], [-2.95, 7.2, 26.15], [0.05, 1.73, 26.23]], "relaxed_positions_A": [[-2.88, 6.0, 7.26], [-1.44, 6.52, 8.24], [-2.88, 7.6, 9.01], [-1.44, 5.32, 9.62], [-2.88, 4.4, 10.43], [-4.31, 3.54, 11.28], [-2.88, 5.74, 11.79], [-1.44, 6.6, 12.64], [-2.88, 7.46, 13.49], [-1.44, 5.26, 13.98], [-2.88, 4.4, 14.84], [-4.31, 3.54, 15.69], [-2.88, 5.74, 16.18], [-1.44, 6.6, 17.04], [-2.88, 7.46, 17.89], [-1.44, 5.26, 18.38], [-2.88, 4.4, 19.24], [-4.31, 3.55, 20.1], [-2.88, 5.75, 20.56], [-1.43, 6.6, 21.42], [-2.89, 7.44, 22.31], [-1.44, 5.3, 22.76], [-2.87, 4.44, 23.65], [-1.46, 6.12, 25.61], [-0.0, 1.6, 7.26], [-4.31, 6.52, 8.24], [0.0, 3.2, 9.01], [-4.31, 5.32, 9.62], [0.0, 0.0, 10.43], [1.44, 3.54, 11.28], [-0.0, 1.34, 11.79], [1.44, 2.2, 12.64], [0.0, 3.06, 13.49], [-4.31, 5.26, 13.98], [0.0, 0.0, 14.84], [1.44, 3.54, 15.69], [0.0, 1.34, 16.18], [1.44, 2.2, 17.04], [0.0, 3.06, 17.89], [-4.31, 5.26, 18.38], [0.0, 0.0, 19.24], [1.44, 3.54, 20.09], [-0.01, 1.34, 20.58], [1.43, 2.2, 21.42], [0.0, 3.04, 22.31], [-4.32, 5.23, 22.74], [-5.73, 4.41, 23.65], [1.46, 2.22, 25.11], [-0.0, 6.0, 7.26], [-1.44, 2.12, 8.24], [-2.88, 3.2, 9.01], [1.44, 5.32, 9.62], [0.0, 4.4, 10.43], [-1.44, 3.54, 11.28], [-0.0, 5.74, 11.79], [-1.44, 2.2, 12.64], [-2.88, 3.06, 13.49], [1.44, 5.26, 13.98], [0.0, 4.4, 14.84], [-1.44, 3.54, 15.69], [0.0, 5.74, 16.18], [-1.44, 2.2, 17.04], [-2.88, 3.06, 17.89], [1.44, 5.26, 18.38], [0.0, 4.4, 19.24], [-1.44, 3.55, 20.1], [0.01, 5.74, 20.58], [-1.44, 2.2, 21.44], [-2.87, 3.04, 22.31], [1.45, 5.27, 22.85], [-0.03, 4.42, 23.67], [-1.48, 2.49, 25.51], [-3.62, 4.53, 37.5], [0.64, 4.53, 37.5], [-1.65, 2.87, 37.64], [-1.33, 6.19, 37.64], [-0.07, 1.8, 36.01], [-2.92, 7.26, 36.0], [-1.49, 4.53, 35.51], [-0.05, 6.72, 35.45], [1.0, 4.29, 35.06], [-3.98, 4.76, 35.06], [-1.1, 2.56, 33.68], [-1.88, 6.5, 33.68], [1.38, 2.33, 33.3], [2.82, 4.53, 33.25], [-0.07, 5.03, 32.77], [-2.92, 4.03, 32.78], [-0.86, 2.28, 31.14], [-2.09, 6.79, 31.15], [-4.44, 5.22, 31.14], [1.47, 3.83, 31.13], [-2.8, 4.07, 29.64], [-0.03, 5.13, 29.57], [1.5, 2.26, 28.95], [-0.12, 0.21, 28.97], [-1.74, 6.73, 28.67], [-0.98, 2.69, 28.62], [-3.87, 4.51, 27.34], [0.82, 4.11, 27.34], [-1.49, 4.28, 26.29], [0.01, 6.48, 26.79], [-2.9, 7.18, 26.26], [0.12, 1.77, 26.28]], "largest_force_eV_per_A": 0.028}, "notes_on_the_results": {"known_limit": "The crystals have begun to react or mix, which the values include, where atoms have lost at least half of their shortest bonds to their own crystal and are bonded to the other: 3 O of GeO₂ (from Ge to Ti). Against measurements of liquid metals on crystals with a gap, this method's works of separation did worse than predicting no change. They are those of ideal, clean faces, and can be many times the measured ones, above all on diamond, SiC and nitrides. Where a line on other endings gives only their values, their warnings weren't printed. Such an ending may have a field, charge in its bands, next to no gap or rearranged atoms, as about half of those in a test of junctions did.", "warnings": ["The Fermi level has reached r²SCAN's own conduction band, whose carriers hold it back, so the barriers are less sure. The edges are read just behind the relaxed atoms.", "A negative barrier's size isn't reliable, since the edges were corrected after the charge had settled, and the k-mesh misses the band's extremum. It means that there is little or no barrier, and that the other is about the gap.", "The interface has rearranged, moving an atom of O in GeO₂ by 2.1 Å. The work includes that, and another search could end elsewhere."]}, "run_times": ["structure search with the learned potential PET-MAD and D3 (104 atoms): 407 s on 16 vCPUs (AMD EPYC).", "r²SCAN+rVV10 potentials and edges of a bulk crystal in our DFT code (6 atoms): 4 s on 16 vCPUs (AMD EPYC).", "HSE06 band edges of a bulk crystal in our DFT code (6 atoms): 5 s on 16 vCPUs (AMD EPYC).", "r²SCAN+rVV10 relaxation of a slab in our DFT code, 5 runs (32 to 104 atoms): 36 to 381 s each on 16 vCPUs (AMD EPYC, Intel Xeon).", "r²SCAN+rVV10 single point of a slab in our DFT code, 5 runs (32 to 104 atoms): 22 to 190 s each on 16 vCPUs (AMD EPYC, Intel Xeon)."]}